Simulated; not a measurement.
{"material": "P2₁/m HfSe₃(001) on Pm-3m KTaO₃(100)", "family": "junctions of semiconductors and insulators", "design": {"substrate": "KTaO3", "film": "HfSe3", "fit": 1}, "method": "One abrupt interface between two stoichiometric slabs in vacuum, at 0 K, with the film strained to the substrate. Indices are on the axes of each space group's standard setting. Each crystal was relaxed beforehand in r²SCAN+rVV10 in VASP. The learned potential PET-MAD ranked its faces and endings, and with D3 chose the arrangement, and but for magnetic metals and some other magnets set the film's thinning and inner displacements and each slab's far face, which DFT holds as they are. r²SCAN+rVV10 in our DFT code (PAW, 480 eV, dipole correction) relaxed up to 6 Å on each side of the interface, and the same atoms of each slab alone, for up to three pairs of endings. The values are those of the pair with the highest work of separation less the cost of its two cuts, which is the potential's less what the bare slabs gain in DFT. Band edges are those of the unstrained bulk crystals in HSE06, plus any spin–orbit shift from r²SCAN in VASP, lined up by the atoms' potentials in each slab's middle, and followed to the interface along any field there.", "check_against_measurements": {"summary": "The valence offsets were compared with published measurements on 103 pairs, whatever face was measured, and the conduction offsets on 40, many of them derived from measured gaps. They were 0.91 and 0.93 eV off (root mean square). Half of the valence offsets were within 0.38 eV, but 19 missed by over 1 eV, and the worst by 3.9 eV. Sorted afterwards, those with a face that is said to be made neutral by a partly filled plane, or with a warning of a field, did no better than predicting no change, and those with a gap of over 6 eV were about 1.2 eV off. The work and the dipole are unchecked. About a fifth of the library was added after this comparison: most of its magnets, ordered alloys and semimetals, every crystal of over 24 atoms, and those with Pr, Nd or a noble gas.", "properties": {"valence offset": {"bar": "missed, with a mean error in a change of 0.92 eV, against a bar of 0.35 and 1.76 for predicting no change", "least_change_taken_as_resolved": "0.95 eV"}, "conduction offset": {"bar": "missed, with a mean error in a change of 0.70 eV, against a bar of 0.35 and 1.42 for predicting no change", "least_change_taken_as_resolved": "0.95 eV"}}}, "warnings": ["Nothing tests how far the two crystals would react in time, or whether this interface could be grown. Other faces, endings or oxygen contents can give very different values."], "caution": "Some of these results are doubtful; see the notes after them.", "substrate": {"formula": "KTaO3", "space_group": "Pm-3m", "lattice_lengths_A": [3.982, 3.982, 3.982], "face": "(100)", "cells_in_the_ending": 2, "outer_planes_before_relaxing": "KO, Ta₂O₄ at 2.0 Å", "on_the_relaxed_bare_face": "each element's outermost atom lies at a depth of 0.0 Å for K, 0.1 Å for O and 1.9 Å for Ta", "hse06_gap_eV": 3.43, "r2scan_rvv10_gap_without_spin_orbit_coupling_eV": 2.63, "spin_orbit_coupling_included": true, "bare_ionisation_energy_eV": 5.55, "bare_electron_affinity_eV": 2.12}, "film": {"formula": "HfSe3", "space_group": "P2_1/m", "lattice_lengths_A": [5.377, 3.723, 9.495], "face": "(001)", "cells_in_the_ending": 1, "outer_planes_before_relaxing": "Se₂, Hf at 1.6 Å, Se at 2.6 Å", "on_the_relaxed_bare_face": "each element's outermost atom lies at a depth of 0.0 Å for Se and 1.6 Å for Hf", "note": "The lattice lengths are the unstrained crystal's, and the bare levels the strained film's.", "hse06_gap_eV": 0.83, "r2scan_rvv10_gap_without_spin_orbit_coupling_eV": 0.45, "spin_orbit_coupling_included": true, "bare_ionisation_energy_eV": 5.67, "bare_electron_affinity_eV": 4.84}, "fit": "3 cells of HfSe₃(001) on 4 of KTaO₃(100), with [100] along [011], in 63.4 Å² and 172 atoms; the film is strained by +4.7% and +0.8% in the plane and −0.8% along its normal", "values": {"valence_offset_eV": 0.23, "conduction_offset_eV": -2.37, "work_of_separation_J_per_m2": 0.23, "shortest_distance_across_A": 3.26, "interface_dipole_eV": 0.35, "alignment": "straddling (type I), with the lower conduction edge in HfSe₃ and the higher valence edge in HfSe₃"}, "standard_errors": {}, "definitions": {"valence_offset_eV": "The film's valence edge less the substrate's.", "conduction_offset_eV": "The film's conduction edge less the substrate's.", "work_of_separation_J_per_m2": "The energy to part the interface into two relaxed slabs, with the film still strained.", "shortest_distance_across_A": "The shortest distance between an atom of the substrate and one of the film.", "interface_dipole_eV": "How far joining raises the film's levels against the substrate's, from where a common vacuum level puts them."}, "search": ["the learned potential PET-MAD, with D3's dispersion, relaxed 32 placings, and has a work of separation of 0.29 J/m² for this one", "KTaO₃(100) is made neutral by a partly filled outer plane, and ends, before relaxing and in 2 cells of its face, in KO, Ta₂O₄ at 2.0 Å", "HfSe₃ ends, before relaxing and in one cell of its face, in Se₂, Hf at 1.6 Å, Se at 2.6 Å"], "other_endings": [], "bonding": "shortest distance across 3.26 Å (Se–O, the film's atom first); contacts within 1.17 times their covalent radii and 0.7 Å of both atoms' shortest: Se–K 7.9 per nm² at 3.40–3.77 Å", "structure": {"cell_A": [[3.982, 3.982, 0.0], [-7.964, 7.964, 0.0], [0.0, 0.0, 61.44]], "symbols": "K O Ta O O Ta O O K O K O Ta O O Ta O O K O K O Ta O O Ta O O K O K O Ta O O Ta O O K O K O Ta O O Ta O O K O K O Ta O O Ta O O K O K O Ta O O Ta O O K O K O Ta O O Ta O O K O K O Ta O O Ta O O K O K O Ta O O Ta O O K O Se Se Hf Se Se Hf Se Se Se Se Hf Se Se Hf Se Se Se Se Hf Se Se Hf Se Se Se Se Hf Se Se Hf Se Se Se Se Hf Se Se Hf Se Se Se Se Hf Se Se Hf Se Se Se Se Hf Se Se Hf Se Se Se Se Hf Se Se Hf Se Se Se Se Hf Se Se Hf Se Se", "substrate_atoms": 100, "positions_from_the_learned_potential_A": [[3.98, 3.98, 6.71], [-1.99, 5.97, 6.85], [-1.99, 5.97, 8.63], [0.05, 5.99, 8.77], [2.01, 4.03, 8.77], [1.99, 5.97, 9.05], [-0.05, 1.97, 8.77], [-2.01, 3.93, 8.77], [-3.98, 11.94, 10.87], [-1.99, 5.97, 10.94], [0.0, 3.98, 10.84], [1.99, 5.97, 10.89], [-1.99, 5.97, 12.9], [0.0, 5.97, 12.9], [1.99, 3.98, 12.9], [-1.99, 1.99, 12.9], [0.0, 1.99, 12.9], [-1.99, 3.98, 12.9], [0.0, 0.0, 14.89], [-1.99, 5.97, 14.89], [0.0, 3.98, 14.89], [-1.99, 1.99, 14.89], [-1.99, 5.97, 16.88], [0.0, 5.97, 16.88], [1.99, 3.98, 16.88], [-1.99, 1.99, 16.88], [0.0, 1.99, 16.88], [-1.99, 3.98, 16.88], [0.0, 0.0, 18.87], [-1.99, 5.97, 18.87], [0.0, 3.98, 18.87], [-1.99, 1.99, 18.87], [-1.99, 5.97, 20.86], [0.0, 5.97, 20.86], [1.99, 3.98, 20.86], [-1.99, 1.99, 20.86], [0.0, 1.99, 20.86], [-1.99, 3.98, 20.86], [-7.95, 7.96, 22.93], [-2.0, 5.98, 22.87], [0.0, 3.98, 22.9], [1.99, 5.97, 22.81], [-1.99, 5.98, 24.72], [-0.05, 5.95, 24.97], [1.97, 3.93, 24.97], [-1.99, 2.0, 25.11], [0.06, 2.01, 24.97], [-1.97, 4.04, 24.97], [0.0, 3.98, 27.04], [-1.99, 1.99, 26.88], [-0.01, 7.97, 6.71], [-5.97, 9.95, 6.85], [-5.97, 9.95, 8.63], [-3.93, 9.97, 8.77], [-1.97, 8.01, 8.77], [-1.99, 9.95, 9.05], [-4.04, 5.95, 8.77], [-6.0, 7.91, 8.77], [0.0, 7.96, 10.87], [-5.97, 9.95, 10.94], [-3.98, 7.96, 10.84], [-1.99, 9.95, 10.89], [1.99, 1.99, 12.9], [-3.98, 9.96, 12.9], [-1.99, 7.96, 12.9], [-5.97, 5.97, 12.9], [-3.98, 5.97, 12.9], [-5.97, 7.96, 12.9], [-3.98, 3.98, 14.89], [1.99, 1.99, 14.89], [-3.98, 7.96, 14.89], [-5.97, 5.97, 14.89], [1.99, 1.99, 16.88], [-3.98, 9.96, 16.88], [-1.99, 7.96, 16.88], [-5.97, 5.97, 16.88], [-3.98, 5.97, 16.88], [-5.97, 7.96, 16.88], [-3.98, 3.98, 18.87], [1.99, 1.99, 18.87], [-3.98, 7.96, 18.87], [-5.97, 5.97, 18.87], [1.99, 1.99, 20.86], [-3.98, 9.96, 20.86], [-1.99, 7.96, 20.86], [-5.97, 5.97, 20.86], [-3.98, 5.97, 20.86], [-5.97, 7.96, 20.86], [-3.99, 3.99, 22.93], [-5.96, 9.95, 22.87], [-3.98, 7.96, 22.91], [-1.99, 9.95, 22.81], [-5.97, 9.95, 24.72], [-4.03, 9.93, 25.0], [-2.01, 7.92, 25.0], [-5.97, 5.98, 25.17], [-3.93, 6.0, 24.99], [-5.95, 8.01, 25.0], [-3.99, 7.97, 27.2], [-5.97, 5.98, 26.94], [2.63, 3.98, 54.73], [0.3, 1.67, 54.71], [-1.86, 2.16, 53.12], [0.14, 4.16, 52.18], [-0.52, 0.84, 51.17], [1.47, 2.83, 50.24], [-0.67, 3.27, 48.64], [0.92, 5.01, 48.61], [-0.42, 0.89, 45.39], [1.19, 2.61, 45.36], [-0.95, 3.07, 43.76], [1.05, 5.06, 42.84], [0.38, 1.74, 41.82], [2.38, 3.74, 40.9], [0.24, 4.19, 39.3], [1.84, 5.93, 39.26], [0.5, 1.8, 36.05], [2.1, 3.53, 36.02], [-0.04, 3.98, 34.42], [1.96, 5.98, 33.51], [1.3, 2.66, 32.48], [3.3, 4.65, 31.57], [1.14, 5.15, 30.0], [-1.19, 2.83, 30.0], [-0.03, 6.63, 54.73], [-2.36, 4.33, 54.71], [-4.52, 4.81, 53.12], [-2.51, 6.81, 52.18], [-3.18, 3.49, 51.17], [-1.19, 5.48, 50.24], [-3.32, 5.93, 48.64], [-1.73, 7.67, 48.61], [-3.07, 3.54, 45.39], [-1.47, 5.27, 45.36], [-3.6, 5.72, 43.76], [-1.6, 7.72, 42.84], [-2.27, 4.4, 41.82], [-0.27, 6.39, 40.9], [-2.41, 6.84, 39.3], [-0.82, 8.58, 39.26], [-2.16, 4.45, 36.05], [-0.55, 6.18, 36.02], [-2.69, 6.63, 34.42], [-0.7, 8.64, 33.49], [-1.36, 5.31, 32.48], [0.63, 7.31, 31.58], [-1.51, 7.79, 29.92], [-3.84, 5.48, 29.93], [-2.68, 9.29, 54.73], [-5.01, 6.98, 54.71], [-7.17, 7.47, 53.12], [-5.17, 9.47, 52.18], [-5.83, 6.15, 51.17], [-3.84, 8.14, 50.24], [-5.98, 8.58, 48.64], [-4.39, 10.32, 48.61], [-5.72, 6.2, 45.39], [-4.12, 7.92, 45.36], [-6.26, 8.37, 43.76], [-4.26, 10.37, 42.84], [-4.93, 7.05, 41.82], [-2.93, 9.05, 40.9], [-5.06, 9.5, 39.3], [-3.47, 11.24, 39.26], [-4.81, 7.11, 36.05], [-3.21, 8.84, 36.02], [-5.35, 9.29, 34.42], [-3.34, 11.28, 33.49], [-4.01, 7.97, 32.46], [-2.02, 9.96, 31.53], [-4.18, 10.46, 29.92], [-6.5, 8.15, 29.92]], "relaxed_positions_A": [[3.98, 3.98, 6.71], [-1.99, 5.97, 6.85], [-1.99, 5.97, 8.63], [0.05, 5.99, 8.77], [2.01, 4.03, 8.77], [1.99, 5.97, 9.05], [-0.05, 1.97, 8.77], [-2.01, 3.93, 8.77], [-3.98, 11.94, 10.87], [-1.99, 5.97, 10.94], [0.0, 3.98, 10.84], [1.99, 5.97, 10.89], [-1.99, 5.97, 12.9], [0.0, 5.97, 12.9], [1.99, 3.98, 12.9], [-1.99, 1.99, 12.9], [0.0, 1.99, 12.9], [-1.99, 3.98, 12.9], [0.0, 0.0, 14.89], [-1.99, 5.97, 14.89], [0.0, 3.98, 14.89], [-1.99, 1.99, 14.89], [-1.99, 5.97, 16.88], [0.0, 5.97, 16.88], [1.99, 3.98, 16.88], [-1.99, 1.99, 16.88], [0.0, 1.99, 16.88], [-1.99, 3.98, 16.88], [0.0, 0.0, 18.87], [-1.99, 5.97, 18.87], [0.0, 3.98, 18.87], [-1.99, 1.99, 18.87], [-1.99, 5.97, 20.86], [0.0, 5.97, 20.86], [1.99, 3.98, 20.86], [-1.99, 1.99, 20.86], [0.0, 1.99, 20.86], [-1.99, 3.98, 20.86], [-7.96, 7.96, 22.91], [-2.0, 5.98, 22.87], [-0.0, 3.98, 22.88], [1.99, 5.97, 22.83], [-2.0, 5.98, 24.71], [-0.05, 5.95, 24.98], [1.97, 3.93, 24.98], [-1.99, 1.99, 25.1], [0.05, 2.01, 24.98], [-1.97, 4.03, 24.98], [0.0, 3.98, 26.94], [-1.99, 1.99, 26.88], [-0.01, 7.97, 6.71], [-5.97, 9.95, 6.85], [-5.97, 9.95, 8.63], [-3.93, 9.97, 8.77], [-1.97, 8.01, 8.77], [-1.99, 9.95, 9.05], [-4.04, 5.95, 8.77], [-6.0, 7.91, 8.77], [0.0, 7.96, 10.87], [-5.97, 9.95, 10.94], [-3.98, 7.96, 10.84], [-1.99, 9.95, 10.89], [1.99, 1.99, 12.9], [-3.98, 9.96, 12.9], [-1.99, 7.96, 12.9], [-5.97, 5.97, 12.9], [-3.98, 5.97, 12.9], [-5.97, 7.96, 12.9], [-3.98, 3.98, 14.89], [1.99, 1.99, 14.89], [-3.98, 7.96, 14.89], [-5.97, 5.97, 14.89], [1.99, 1.99, 16.88], [-3.98, 9.96, 16.88], [-1.99, 7.96, 16.88], [-5.97, 5.97, 16.88], [-3.98, 5.97, 16.88], [-5.97, 7.96, 16.88], [-3.98, 3.98, 18.87], [1.99, 1.99, 18.87], [-3.98, 7.96, 18.87], [-5.97, 5.97, 18.87], [1.99, 1.99, 20.86], [-3.98, 9.96, 20.86], [-1.99, 7.96, 20.86], [-5.97, 5.97, 20.86], [-3.98, 5.97, 20.86], [-5.97, 7.96, 20.86], [-3.99, 3.99, 22.91], [-5.97, 9.95, 22.87], [-3.98, 7.96, 22.89], [-1.99, 9.96, 22.83], [-5.97, 9.95, 24.71], [-4.03, 9.93, 25.0], [-2.01, 7.91, 25.0], [-5.97, 5.97, 25.14], [-3.93, 6.0, 25.0], [-5.95, 8.01, 25.0], [-3.98, 7.97, 27.05], [-5.97, 5.97, 26.92], [2.63, 3.99, 54.67], [0.31, 1.68, 54.64], [-1.85, 2.17, 53.05], [0.15, 4.17, 52.11], [-0.52, 0.84, 51.1], [1.48, 2.84, 50.17], [-0.66, 3.28, 48.58], [0.93, 5.02, 48.54], [-0.41, 0.89, 45.33], [1.2, 2.62, 45.29], [-0.94, 3.07, 43.7], [1.06, 5.07, 42.77], [0.39, 1.75, 41.75], [2.39, 3.75, 40.83], [0.25, 4.19, 39.23], [1.84, 5.93, 39.2], [0.5, 1.81, 35.99], [2.11, 3.53, 35.95], [-0.03, 3.98, 34.36], [1.97, 5.98, 33.46], [1.3, 2.66, 32.41], [3.3, 4.65, 31.51], [1.13, 5.15, 29.93], [-1.18, 2.83, 29.93], [-0.02, 6.64, 54.67], [-2.35, 4.34, 54.64], [-4.51, 4.82, 53.05], [-2.5, 6.82, 52.11], [-3.17, 3.5, 51.1], [-1.18, 5.49, 50.17], [-3.31, 5.94, 48.58], [-1.72, 7.68, 48.54], [-3.06, 3.55, 45.33], [-1.46, 5.28, 45.29], [-3.59, 5.73, 43.7], [-1.59, 7.73, 42.77], [-2.26, 4.41, 41.75], [-0.27, 6.4, 40.83], [-2.4, 6.85, 39.23], [-0.81, 8.59, 39.2], [-2.15, 4.46, 35.99], [-0.55, 6.19, 35.95], [-2.68, 6.64, 34.36], [-0.7, 8.64, 33.44], [-1.36, 5.32, 32.41], [0.64, 7.31, 31.51], [-1.52, 7.8, 29.87], [-3.83, 5.48, 29.87], [-2.67, 9.3, 54.67], [-5.0, 6.99, 54.64], [-7.16, 7.47, 53.05], [-5.16, 9.48, 52.11], [-5.83, 6.15, 51.1], [-3.83, 8.14, 50.17], [-5.97, 8.59, 48.58], [-4.38, 10.33, 48.54], [-5.72, 6.2, 45.33], [-4.11, 7.93, 45.29], [-6.25, 8.38, 43.7], [-4.25, 10.38, 42.77], [-4.92, 7.06, 41.75], [-2.92, 9.06, 40.83], [-5.06, 9.5, 39.23], [-3.47, 11.24, 39.2], [-4.8, 7.11, 35.99], [-3.2, 8.84, 35.95], [-5.34, 9.29, 34.36], [-3.34, 11.28, 33.44], [-4.01, 7.97, 32.4], [-2.02, 9.96, 31.48], [-4.18, 10.46, 29.87], [-6.5, 8.14, 29.87]], "largest_force_eV_per_A": 0.064}, "notes_on_the_results": {"warnings": ["KTaO₃'s bare levels, and so the dipole, are those of its partly filled plane, and may be far from a real surface's. So may the line-up, where the crystals hardly bond."]}, "run_times": ["structure search with the learned potential PET-MAD and D3 (172 atoms): 304 s on 16 vCPUs (AMD EPYC).", "r²SCAN+rVV10 potentials and edges of a bulk crystal in our DFT code, 2 runs (5 to 8 atoms): 4 to 6 s each on 16 vCPUs (AMD EPYC).", "HSE06 band edges of a bulk crystal in our DFT code, 2 runs (5 to 8 atoms): 6 to 15 s each on 16 vCPUs (AMD EPYC).", "r²SCAN+rVV10 relaxation of a slab in our DFT code, 3 runs (72 to 172 atoms): 128 to 1,172 s each on 16 vCPUs (AMD EPYC, Intel Xeon).", "r²SCAN+rVV10 single point of a slab in our DFT code, 3 runs (72 to 172 atoms): 35 to 285 s each on 16 vCPUs (AMD EPYC, Intel Xeon)."]}